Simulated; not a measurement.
{"series": "added X (8.6 per nm², or 4/3 for each (1×1) cell of the unreconstructed face), on bare AlN(10-10)", "what_changes": "the halogen X", "about": "These values are gathered from the members' own records, and the series may have further members that aren't given here. A pair of members is compared in the methods that have both. The methods disagree on it if two put it in opposite orders, each by more than any stated margin, and it's otherwise too close to tell if one is within that margin. Signs are counted likewise. A percentage is null where the mean size is within the margin. Agreement between methods doesn't show that they're right.", "quantities": [{"quantity": "the mean energy of 1/2 X₂(g) → X(surface), in eV", "methods_and_checks": ["r²SCAN+rVV10, on the lowest structures that a search on learned potentials and DFT's relaxations found. A mean or a change counts from the starting surface. RPBE, rev-vdW-DF2 and HSE06 are single points on the r²SCAN+rVV10 structures and lattice, and of those only rev-vdW-DF2 has dispersion. The cell keeps the untreated lattice, so a modified layer can be strained. Energies have no zero-point, thermal or spin–orbit terms, and none is a barrier. These values haven't been checked against measurements."], "members": [{"member": "F", "note": "Back bonds broken in the cell: 7. Added atoms that lie beneath a neighbour: 0. New bonds among the surface's own atoms: 2 N–N and 3 Al–N. Formed, and still on the surface: 1 N₃.", "r²SCAN+rVV10": -4.4, "RPBE": -3.97, "rev-vdW-DF2": -4.17, "HSE06": -4.25}, {"member": "Cl", "note": "Back bonds broken in the cell: 7. Added atoms that lie beneath a neighbour: 0. Atoms other than H, N, O, S and halogens that lie over 1.2 Å from the starting places that they best match: 1 Al (up to 1.2 Å). New bonds among the surface's own atoms: 2 N–N and 3 Al–N. Formed, and still on the surface: 1 N₃.", "r²SCAN+rVV10": -1.98, "RPBE": -1.46, "rev-vdW-DF2": -1.81, "HSE06": -1.71}], "agreement": {"margin": 0.03, "all methods": {"on_each_member's_sign": {"agree": 2, "disagree": 0}, "on_each_pair's_order": {"agree": 1, "disagree": 0}}, "RPBE against r²SCAN+rVV10": {"on_each_member's_sign": {"agree": 2, "disagree": 0}, "on_each_pair's_order": {"agree": 1, "disagree": 0}, "mean_difference": 0.475, "mean_absolute_difference_as_percent_of_the_mean_size": 14.9, "mean_absolute_difference_in_changes_between_members_as_percent_of_their_mean_size": 3.7}, "rev-vdW-DF2 against r²SCAN+rVV10": {"on_each_member's_sign": {"agree": 2, "disagree": 0}, "on_each_pair's_order": {"agree": 1, "disagree": 0}, "mean_difference": 0.2, "mean_absolute_difference_as_percent_of_the_mean_size": 6.3, "mean_absolute_difference_in_changes_between_members_as_percent_of_their_mean_size": 2.5}, "HSE06 against r²SCAN+rVV10": {"on_each_member's_sign": {"agree": 2, "disagree": 0}, "on_each_pair's_order": {"agree": 1, "disagree": 0}, "mean_difference": 0.21, "mean_absolute_difference_as_percent_of_the_mean_size": 6.6, "mean_absolute_difference_in_changes_between_members_as_percent_of_their_mean_size": 5.0}}}, {"quantity": "the rise of the vacuum level over the slab's inside, in eV", "methods_and_checks": ["r²SCAN+rVV10, on the lowest structures that a search on learned potentials and DFT's relaxations found. A mean or a change counts from the starting surface. RPBE, rev-vdW-DF2 and HSE06 are single points on the r²SCAN+rVV10 structures and lattice, and of those only rev-vdW-DF2 has dispersion. The cell keeps the untreated lattice, so a modified layer can be strained. Energies have no zero-point, thermal or spin–orbit terms, and none is a barrier. These values haven't been checked against measurements. A rebuilt layer's shift of levels depends on the structure that its search ended in, which all the methods share. In 76 such layers a second search moved it by a mean 22% (0.24 eV) in r²SCAN+rVV10, and by up to 2 eV, with a change of sign. It moved 78 plain overlayers' shifts by a mean 4%, and seven of those by 0.05 to 0.5 eV."], "members": [{"member": "F", "r²SCAN+rVV10": 3.26, "RPBE": 3.2, "rev-vdW-DF2": 3.1, "HSE06": 3.41}, {"member": "Cl", "r²SCAN+rVV10": 1.76, "RPBE": 1.74, "rev-vdW-DF2": 1.64, "HSE06": 1.87}], "agreement": {"margin": 0.03, "all methods": {"on_each_member's_sign": {"agree": 2, "disagree": 0}, "on_each_pair's_order": {"agree": 1, "disagree": 0}}, "RPBE against r²SCAN+rVV10": {"on_each_member's_sign": {"agree": 2, "disagree": 0}, "on_each_pair's_order": {"agree": 1, "disagree": 0}, "mean_difference": -0.04, "mean_absolute_difference_as_percent_of_the_mean_size": 1.6, "mean_absolute_difference_in_changes_between_members_as_percent_of_their_mean_size": 2.7}, "rev-vdW-DF2 against r²SCAN+rVV10": {"on_each_member's_sign": {"agree": 2, "disagree": 0}, "on_each_pair's_order": {"agree": 1, "disagree": 0}, "mean_difference": -0.14, "mean_absolute_difference_as_percent_of_the_mean_size": 5.6, "mean_absolute_difference_in_changes_between_members_as_percent_of_their_mean_size": 2.7}, "HSE06 against r²SCAN+rVV10": {"on_each_member's_sign": {"agree": 2, "disagree": 0}, "on_each_pair's_order": {"agree": 1, "disagree": 0}, "mean_difference": 0.13, "mean_absolute_difference_as_percent_of_the_mean_size": 5.2, "mean_absolute_difference_in_changes_between_members_as_percent_of_their_mean_size": 2.7}}}, {"quantity": "the energy to take off AlX₃(g), in eV", "methods_and_checks": ["r²SCAN+rVV10. Each value is one local removal from the lowest structure that a search found, with ligands from within 5 Å. What stays behind was only relaxed, so a value is an upper bound, and can jump by several eV between members with the atom that was within reach and how well its hole heals. All the methods share those structures, so their agreement doesn't make such a jump a trend in etching. None has been checked against a measurement. RPBE, rev-vdW-DF2 and HSE06 are single points on the r²SCAN+rVV10 structures and lattice, and of those only rev-vdW-DF2 has dispersion. The cell keeps the untreated lattice, so a modified layer can be strained. Energies have no zero-point, thermal or spin–orbit terms, and none is a barrier."], "members": [{"member": "F", "note": "Bonds cut: 3 Al–N and 2 Al–F. It had 1 of its 3 ligands, and took 2 from other atoms.", "r²SCAN+rVV10": 5.56, "RPBE": 4.01, "rev-vdW-DF2": 4.96, "HSE06": 4.95}, {"member": "Cl", "note": "Bonds cut: 2 Al–N and 6 Al–Cl. It had 2 of its 3 ligands, but by the net change it left 1 of those behind, and took 2 from other atoms.", "r²SCAN+rVV10": 3.7, "RPBE": 1.15, "rev-vdW-DF2": 3.31, "HSE06": 2.64}], "agreement": {"margin": 0.03, "all methods": {"on_each_member's_sign": {"agree": 2, "disagree": 0}, "on_each_pair's_order": {"agree": 1, "disagree": 0}}, "RPBE against r²SCAN+rVV10": {"on_each_member's_sign": {"agree": 2, "disagree": 0}, "on_each_pair's_order": {"agree": 1, "disagree": 0}, "mean_difference": -2.05, "mean_absolute_difference_as_percent_of_the_mean_size": 44.3, "mean_absolute_difference_in_changes_between_members_as_percent_of_their_mean_size": 53.8}, "rev-vdW-DF2 against r²SCAN+rVV10": {"on_each_member's_sign": {"agree": 2, "disagree": 0}, "on_each_pair's_order": {"agree": 1, "disagree": 0}, "mean_difference": -0.495, "mean_absolute_difference_as_percent_of_the_mean_size": 10.7, "mean_absolute_difference_in_changes_between_members_as_percent_of_their_mean_size": 11.3}, "HSE06 against r²SCAN+rVV10": {"on_each_member's_sign": {"agree": 2, "disagree": 0}, "on_each_pair's_order": {"agree": 1, "disagree": 0}, "mean_difference": -0.835, "mean_absolute_difference_as_percent_of_the_mean_size": 18.0, "mean_absolute_difference_in_changes_between_members_as_percent_of_their_mean_size": 24.2}}}]}